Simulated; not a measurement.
{"property": "segregation of a dopant, solute or vacancy to a planar fault", "host": "SiC", "host_structure": "4H", "fault": "triple Shockley stacking fault (5,3) on (0 0 0 1)", "guest": "Hf on a site of Si, neutral", "series": ["Guests on sites of Si at the triple Shockley stacking fault (5,3) on (0 0 0 1) in 4H-SiC"], "definition": "A segregation energy is that of the cell with the guest at a site, less that with it at the reference, 13.5 Å from the fault's middle. A negative one means that the fault binds the guest. The fault's numbers are Zhdanov's, counted towards the Si face. The record is for this charge alone, which needn't be the stable one. The perfect crystal has two unlike sites, and the reference is the lower, which is cubic. Far from the fault the hexagonal one lies 0.230 eV higher in r²SCAN, and that much of such a site's energy isn't the fault's doing.", "method": "r²SCAN in VASP 6.6.1, with plane waves and PAW, in a fixed periodic cell of 288 sites, in which the faults lie 30 Å apart and the guest 10.7 Å from its images. The learned potential PET-MAD, which knows no charge, relaxed 24 starts, with the guest or its neighbours pushed off each site. r²SCAN relaxed every atom, from each ideal site, shaken and without symmetry. It took the PAW files C, Si and Hf_sv_GW, and our own optimiser moved the atoms. Any Bader charges are critic2's, on VASP's grid, and any moments are within the PAW spheres. The plane waves had a cutoff of 500 eV, with Gaussian smearing of 0.01 eV, and energies are taken to zero width. The k-mesh was 2×2×1, shifted off Γ. Each final structure was run with and without spin, unless it had closed shells and a gap of over 0.4 eV, and the lower state kept. HSE06 and PBEsol repeated the main sites as single points on r²SCAN's structures, at 500 and 500 eV. The structures were scaled by 1.001 for PBEsol, which brings the pure host to that functional's own volume. HSE06 began from r²SCAN's spin, at the one k-point (¼, ¼, ¼) and with a coarser grid for the orbitals, and its energies add r²SCAN's change from those to its own mesh and grid. There is no spin–orbit coupling, and no vibration or temperature. Neighbours are listed out to 2.30 Å, or to 1.22 times the nearest one's distance if that is more. The clean fault's and the perfect crystal's values are from smaller cells, with their own meshes and cutoffs.", "known_errors": "No segregation energy has been checked against a measurement. Wider or longer cells moved ten guests' energies by 0.003 eV (3%) on average, and at most by 0.019. A search with about three times the starts, and harder shakes, changed one of 32 cases drawn at random by over 0.01 eV: an interstitial H, by 0.08. None of those guests had a lone pair. Any checks and tests that are quoted were made in another program, our DFT code, on like cells. On 33 cases in semiconductors, the two programs' segregation energies differed on average by 0.005 eV (2%) in r²SCAN and 0.004 (2%) in HSE06, and at most by 0.04 of 1.5 eV.", "segregation_energy_on_the_site_nearest_the_fault's_middle_eV": {"r2SCAN": 0.195, "HSE06": 0.194, "PBEsol": 0.152}, "agreement": "The methods agree on the sign. They span 0.043, or 24% of their mean size.", "lowest_site_near_the_fault": {"height_ang": 4.09, "segregation_energy_eV": {"r2SCAN": 0.012, "HSE06": 0.013, "PBEsol": 0.013}}, "sites": [{"height_ang": -0.95, "segregation_energy_eV": {"r2SCAN": 0.195, "HSE06": 0.194, "PBEsol": 0.152}, "r2SCAN": {"without_the_guest": {"stacking": "cubic", "neighbours_ang": "4 C at 1.884"}, "neighbours_ang": "3 C at 2.087, 1 C at 2.094", "move_off_the_site_ang": 0.01, "bader_charge_e": 2.0, "gap_on_a_mesh_that_misses_the_band_edges_eV": 2.37}}, {"height_ang": 1.57, "segregation_energy_eV": {"r2SCAN": 0.225, "HSE06": 0.216, "PBEsol": 0.2}, "r2SCAN": {"without_the_guest": {"stacking": "hexagonal", "neighbours_ang": "3 C at 1.885, 1 C at 1.893"}, "neighbours_ang": "4 C at 2.089", "move_off_the_site_ang": 0.0, "bader_charge_e": 2.0, "gap_on_a_mesh_that_misses_the_band_edges_eV": 2.36}}, {"height_ang": -3.46, "segregation_energy_eV": {"r2SCAN": 0.204}, "r2SCAN": {"without_the_guest": {"stacking": "cubic", "neighbours_ang": "3 C at 1.883, 1 C at 1.888"}, "neighbours_ang": "3 C at 2.087, 1 C at 2.095", "move_off_the_site_ang": 0.0, "bader_charge_e": 2.0, "gap_on_a_mesh_that_misses_the_band_edges_eV": 2.37}}, {"height_ang": 4.09, "segregation_energy_eV": {"r2SCAN": 0.012, "HSE06": 0.013, "PBEsol": 0.013}, "r2SCAN": {"without_the_guest": {"stacking": "cubic", "neighbours_ang": "4 C at 1.884"}, "neighbours_ang": "3 C at 2.092, 1 C at 2.114", "move_off_the_site_ang": 0.07, "bader_charge_e": 2.0, "gap_on_a_mesh_that_misses_the_band_edges_eV": 2.4}}, {"height_ang": -13.53, "role": "the reference", "stands_at_eV": 0.0, "r2SCAN": {"without_the_guest": {"stacking": "cubic", "neighbours_ang": "4 C at 1.884"}, "neighbours_ang": "3 C at 2.092, 1 C at 2.113", "move_off_the_site_ang": 0.06, "bader_charge_e": 2.0, "gap_on_a_mesh_that_misses_the_band_edges_eV": 2.44}}, {"height_ang": 14.15, "segregation_energy_eV": {"r2SCAN": 0.23}, "r2SCAN": {"without_the_guest": {"stacking": "hexagonal", "neighbours_ang": "3 C at 1.885, 1 C at 1.892"}, "neighbours_ang": "4 C at 2.089", "move_off_the_site_ang": 0.0, "bader_charge_e": 2.0, "gap_on_a_mesh_that_misses_the_band_edges_eV": 2.43}}], "relaxation_volume_at_the_reference_from_the_cell's_pressure_r2SCAN_ang3": 10.1, "clean_fault_r2SCAN": {"energy_mJ_per_m2": -3.8, "expansion_along_the_normal_ang": -0.014, "volume_for_each_site_ang3": 10.31}, "perfect_crystal_r2SCAN": {"space_group": "P6_3mc (186)", "unstrained_cell_to_which_the_indices_refer": {"a_ang": 3.076, "b_ang": 3.076, "c_ang": 10.071, "alpha": 90.0, "beta": 90.0, "gamma": 120.0}, "bulk_modulus_at_fixed_shape_and_sites_GPa": 228, "unstrained_gap_on_its_own_denser_mesh_eV": 2.61}, "structures_r2SCAN": {"about": "The atoms are those nearest the guest, in Å from it, with z along the fault's normal.", "cell_ang": [[9.228, -5.328, 0.0], [0.0, 10.655, 0.0], [-1.538, -0.888, 30.199]], "at_a_height_of_-0.95_ang": ["Hf 0.000 0.000 0.000", "C -1.700 -0.982 -0.708", "C 0.000 1.964 -0.708", "C 1.701 -0.982 -0.708", "C 0.000 0.000 2.094", "Si 1.549 2.705 -0.015", "Si 3.117 -0.011 -0.015", "Si -3.117 -0.011 -0.015", "Si -1.550 2.705 -0.015", "Si -1.568 -2.694 -0.015", "Si 1.568 -2.695 -0.015", "Si -1.554 0.897 2.560", "Si 0.000 -1.794 2.560", "Si 1.554 0.897 2.560", "Si -1.568 -0.905 -2.560", "Si 0.000 1.809 -2.560", "Si 1.567 -0.905 -2.560"], "at_the_reference": ["Hf 0.000 0.000 0.000", "C -1.726 0.996 -0.636", "C 0.000 -1.993 -0.636", "C 1.726 0.996 -0.636", "C 0.000 0.000 2.113", "C 0.000 0.000 -3.039", "Si -1.583 0.914 -2.480", "Si 0.000 -1.828 -2.480", "Si 1.583 0.914 -2.480", "Si 1.572 2.699 0.059", "Si 3.123 0.011 0.059", "Si -1.552 -2.711 0.060", "Si 1.552 -2.711 0.060", "Si -3.124 0.011 0.060", "Si -1.572 2.699 0.060", "Si -1.549 -0.894 2.616", "Si 0.000 1.788 2.616", "Si 1.548 -0.894 2.616"]}, "run_times": ["r²SCAN relaxation of the perfect crystal, in VASP (8 atoms): 614 s on 16 vCPUs (AMD EPYC).", "r²SCAN relaxation of a fault, with single points of it and of the perfect crystal, in VASP (24 atoms): 585 s on 32 vCPUs (AMD EPYC).", "a search of a guest's sites and forms on the learned potential PET-MAD (288 atoms): 138 s on 16 vCPUs (Intel Xeon).", "r²SCAN runs of the wide cell without a guest, in VASP, 2 runs (288 atoms): 977 to 6,563 s each on 32 vCPUs (AMD EPYC).", "r²SCAN relaxation and single point of a guest at one site, in VASP, 6 runs (288 atoms): 3,853 to 5,658 s each on 32 vCPUs (AMD EPYC).", "HSE06 single points on r²SCAN's structures, in VASP, 4 runs (288 atoms): 3,218 to 5,147 s each on 32 vCPUs (AMD EPYC).", "PBEsol search for the perfect crystal's volume, in VASP (8 atoms): 41 s on 16 vCPUs (AMD EPYC).", "PBEsol single points on r²SCAN's structures, in VASP, 4 runs (288 atoms): 433 to 497 s each on 32 vCPUs (AMD EPYC)."]}